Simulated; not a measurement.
{"formula": "CaYCo4P4", "space_group": "P4/mmm", "property": "magnetic ground state among collinear orders", "method": {"name": "r²SCAN", "program": "dft", "known_error": "On metals of V to Ni other than oxides and halides in our tests, it told rightly whether a magnet has a net moment or is an antiferromagnet in 82 of 96, made strong magnets' net moments 14% too large on average, and gave moments to 13 of 22 that have no magnetic order. Its competing phases and elements may have used any of our builds. Put on one zero, their energies agreed within 0.13 meV per atom in nine of ten, but about one magnetic run in fifty ended in another state."}, "notes": ["The moments are spins alone, and a site's is that within a sphere whose radius is about 0.4 of its atom's shortest bond.", "The polarisation is averaged over about 0.1 eV.", "Moments that are too large can reverse the polarisation's sign, as they do in iron.", "In our tests r²SCAN made most magnetic metals' net moments too large, a few by over half. A weak moment can be several times too large, and even a large one may not be real."], "caution": "Some of these results are doubtful; see the notes after them.", "values": {"magnetic_order": "ferromagnetic", "kind_of_order_is_decided_in_this_method": true, "net_moment_μB_per_formula_unit": 3.06, "magnetisation_T": 0.26, "site_moments_μB": {"Co": 0.8}, "spin_polarisation_at_fermi_level_percent": 8, "list_of_orders": [{"order": "parallel spins", "energy_meV_per_magnetic_atom": 0}, {"order": "spins opposed in none of the Co–Co pairs at 2.72 Å, all at 4.65 Å and none at 4.74 Å", "energy_meV_per_magnetic_atom": 4.1}, {"order": "spins opposed in none of the Co–Co pairs at 2.72 Å, none at 4.65 Å and all at 4.74 Å", "energy_meV_per_magnetic_atom": 7.3}, {"order": "spins opposed in none of the Co–Co pairs at 2.72 Å, all at 4.65 Å and all at 4.74 Å", "energy_meV_per_magnetic_atom": 14.1}, {"order": "spins opposed in all of the Co–Co pairs at 2.72 Å, all at 4.65 Å and none at 4.74 Å (0.3 μB on Co)", "energy_meV_per_magnetic_atom": 147}]}, "structure": {"cell": {"a": 3.84, "c": 9.391}, "sites": [["Ca", "1a", 0, 0, 0], ["Y", "1d", 0.5, 0.5, 0.5], ["Co", "4i", 0, 0.5, 0.2524], ["P", "2g", 0, 0, 0.3698], ["P", "2h", 0.5, 0.5, 0.1315]], "relaxed_in": "r²SCAN", "starting_structure": "a guess, made by putting other elements into another crystal's structure, and relaxing or resizing it with learned potentials"}, "ground_state": {"method": "r²SCAN", "program": "dft", "energy_above_hull_meV_per_atom": 0}, "notes_on_the_results": {"notes": ["By their coarse meshes of k-points, the list's energies can be several meV off.", "This is the lowest state found from 14 collinear starts. The list's distances and energies, per Co, are from rougher runs with fewer k-points, on the structure relaxed from parallel spins. With the two compared states relaxed and with the full k-points, the best other state of short period (spins opposed in none of the pairs at 2.72 Å, all at 4.65 Å and all at 4.74 Å) lies 12.3 meV per Co higher. An order that turns over less often, as with two layers up and two down, or unevenly, as with one spin in four, lies closer to parallel spins, at +4.5 meV per Co with the full k-points, but isn't counted as the best other state. At least one more order whose period is longer than the shortest in its direction lies closer too, and isn't counted either. The list leaves out further states, from +64 up."]}}